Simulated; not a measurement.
{"series": "Substitutional Bi at the 1/2⟨111⟩ edge dislocation in bcc elements", "what_changes": "the host", "about": "These values are gathered from the members' own records, and the series may have further members that aren't given here. A pair of members is compared in the methods that have both. The methods disagree on it if two put it in opposite orders, each by more than any stated margin, and it's otherwise too close to tell if one is within that margin. Signs are counted likewise. A percentage is null where the mean size is within the margin. Agreement between methods doesn't show that they're right.", "quantities": [{"quantity": "the binding energy at the best place found, in eV (positive for attraction)", "methods_and_checks": ["Plane-wave PAW DFT, on periodic arrays of dislocations 1 to 4 nm apart. PBEsol relaxed the structures, or RPBE those of Fe, Co and Ni, and the other methods are single points. This kind of calculation narrowly missed its check against measurements. r²SCAN gave 9 of 13 bindings within a factor of 1.5 (median error 18%), while H in Al, N in Fe, O in Ta and Ag in Al were 36 to 70% too weak. Differences between like cases had 13 of 16 signs right, but a median error of 53%, where 50% was allowed. That covers only the hosts Al, Fe, Ni, Cu, Ag, Ta and W."], "members": [{"member": "Nb", "PBEsol": 0.34, "r²SCAN": 0.21, "RPBE": 0.34}, {"member": "Mo", "PBEsol": 1.77, "r²SCAN": 1.85, "RPBE": 1.79}, {"member": "Ta", "PBEsol": 0.51, "r²SCAN": 0.37, "RPBE": 0.5}, {"member": "W", "PBEsol": 2.49, "r²SCAN": 2.65, "RPBE": 2.53}], "agreement": {"margin": 0.03, "all methods": {"on_each_member's_sign": {"agree": 4, "disagree": 0}, "on_each_pair's_order": {"agree": 6, "disagree": 0}}, "r²SCAN against PBEsol": {"on_each_member's_sign": {"agree": 4, "disagree": 0}, "on_each_pair's_order": {"agree": 6, "disagree": 0}, "mean_difference": -0.0075, "mean_absolute_difference_as_percent_of_the_mean_size": 10.0, "mean_absolute_difference_in_changes_between_members_as_percent_of_their_mean_size": 14.4}, "RPBE against PBEsol": {"on_each_member's_sign": {"agree": 4, "disagree": 0}, "on_each_pair's_order": {"agree": 6, "disagree": 0}, "mean_difference": 0.0125, "mean_absolute_difference_as_percent_of_the_mean_size": 1.4, "mean_absolute_difference_in_changes_between_members_as_percent_of_their_mean_size": 2.2}}}]}